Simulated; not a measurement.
{"series": "Pairs of Ti on a site of Hf with a defect on a site of O in polar orthorhombic HfO2, at the charge +1", "what_changes": "the partner", "about": "These values are gathered from the members' own records, and the series may have further members that aren't given here. A pair of members is compared in the methods that have both. The methods disagree on it if two put it in opposite orders, each by more than any stated margin, and it's otherwise too close to tell if one is within that margin. Signs are counted likewise. A percentage is null where the mean size is within the margin. Agreement between methods doesn't show that they're right.", "quantities": [{"quantity": "the relaxation volume with the Fermi level tied to the conduction band's edge, in Å³", "methods_and_checks": ["Plane-wave PAW DFT, from supercells' stresses, with each method on its own lattice. Against measurements, and as a share of their mean size, HSE06 missed the volumes of 12 dopants in Si, Ge, GaAs and diamond by 20% on average, the pressure shifts of 16 levels in Si, Ge, GaAs and InP by 19%, and the traceless dipoles of 6 defects in Si and diamond by 26%, with every clear sign right. Most of those levels' shifts are largely the band's own. No other host was checked, and so no oxide or nitride."], "members": [{"member": "F on a site of O", "HSE06": -2.2, "DD-r²SCAN": -2.2, "r²SCAN": -1.9}, {"member": "N on a site of O", "HSE06": 0.3, "DD-r²SCAN": 0.5, "r²SCAN": 0.9}, {"member": "a vacancy of O", "HSE06": -1.2, "DD-r²SCAN": -0.9, "r²SCAN": -1.7}], "agreement": {"margin": 0.7, "all methods": {"on_each_member's_sign": {"agree": 2, "disagree": 0, "too_close_to_tell": 1}, "on_each_pair's_order": {"agree": 2, "disagree": 0, "too_close_to_tell": 1}}, "DD-r²SCAN against HSE06": {"on_each_member's_sign": {"agree": 2, "disagree": 0, "too_close_to_tell": 1}, "on_each_pair's_order": {"agree": 3, "disagree": 0}, "mean_difference": 0.167, "mean_absolute_difference_as_percent_of_the_mean_size": 13.5, "mean_absolute_difference_in_changes_between_members_as_percent_of_their_mean_size": 12.0}, "r²SCAN against HSE06": {"on_each_member's_sign": {"agree": 2, "disagree": 0, "too_close_to_tell": 1}, "on_each_pair's_order": {"agree": 2, "disagree": 0, "too_close_to_tell": 1}, "mean_difference": 0.133, "mean_absolute_difference_as_percent_of_the_mean_size": 37.8, "mean_absolute_difference_in_changes_between_members_as_percent_of_their_mean_size": 44.0}}}]}